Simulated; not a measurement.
{"formula": "Ag2AlTe3", "space_group": "Cc", "property": "Bader charges", "method": {"name": "r²SCAN+rVV10, with Bader's analysis of the density", "program": "our DFT code", "known_error": "In our tests on over 100 crystals, our DFT code's and VASP's mean charges of an element differed by 0.01 e in the median, and by about 0.3 e at most, in perchlorates, where our DFT code's match a calculation with all the electrons."}, "notes": ["Sites are numbered by element in the order of the structure's list, and are given only where an element's atoms differ by 0.05 e or more.", "A Bader charge is not an oxidation state: in a salt it's usually smaller, and in an alloy it also counts how the atoms share the space.", "Our own script averages the atoms' charges, and gives any maximum of the density on a bond between two like atoms of a non-metal or metalloid to those atoms.", "Electrons between the atoms, as in an electride, count as an atom's unless the density has a maximum there.", "The values leave out spin–orbit coupling."], "values": {"mean_charges_e": {"Ag": 0.14, "Al": 1.97, "Te": -0.75}, "charges_of_unlike_sites_e": {"Te1": -0.99, "Te2": -0.63, "Te3": -0.63}, "mean_basin_volumes_Å3": {"Ag": 24.5, "Al": 8.7, "Te": 41.4}}, "structure": {"cell": {"a": 7.649, "b": 13.387, "c": 7.51, "beta": 108.82}, "sites": [["Ag", "4a", 0, 0.0844, 0], ["Ag", "4a", 0.0059, 0.2542, 0.4993], ["Al", "4a", 0.015, 0.4184, 0.0093], ["Te", "4a", 0.3845, 0.0768, 0.1361], ["Te", "4a", 0.3842, 0.2425, 0.6159], ["Te", "4a", 0.3739, 0.4146, 0.1174]], "relaxed_in": "r²SCAN+rVV10", "starting_structure": "a guess, made by putting other elements into a known structure and scaling its cell"}, "ground_state": {"method": "r²SCAN+rVV10", "program": "our DFT code", "energy_above_hull_meV_per_atom": 61, "magnetic_order": "none"}, "run_times": {"this_property": ["Our DFT code, r²SCAN+rVV10 single point with Bader charges (12 atoms, 294 k-points): 37 s on 16 vCPUs (AMD EPYC)."]}}